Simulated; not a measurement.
{"material": "amorphous La₅₁Al₂₆Si₁₄Ta₉ oxide", "family": "silicate, aluminate and oxynitride glasses", "design": {"Al": 26, "Mg": 0, "Sr": 0, "La": 51, "Y": 0, "Sc": 0, "Ta": 9, "Ti": 0, "nitrogen": 0}, "nominal_atomic_percent": {"La": 19.17, "Al": 9.77, "Si": 5.26, "Ta": 3.38, "O": 62.41}, "method": "One small cell of this glass, which a learned potential quenched from the melt. r²SCAN in the DFT code relaxed the atoms without spin, in a cell whose volume the potential had set, and HSE06 was run on the result. A gap lies between a cell's highest filled and lowest empty levels at Γ, so tail and defect states count. The formation energy is from the elements' crystals and O₂ and N₂ molecules, with no correction. The quench is many orders of magnitude faster than any real melt's, and the glass has no hydrogen or pores, so a deposited film may be denser or lighter. This composition may crystallise or unmix when it is really melted.", "check_against_measurements": "None of these values has been checked against measurements.", "atoms_in_the_cell": {"Al": 8, "La": 15, "O": 50, "Si": 4, "Ta": 3}, "shows_crystalline_order": false, "formation_energy_ev_per_atom": -3.413, "r2scan_gap_ev": 4.212, "hse06_gap_ev": 5.346, "relaxation": {"converged": true, "steps": 7, "energy_change_ev": -0.14, "largest_force_left_ev_per_angstrom": 0.063}, "structure_from_the_learned_potential": {"cubic_cell_side_angstrom": 10.517, "positions_angstrom": {"Al": [[3.625, 9.264, 2.416], [6.553, 8.908, 3.009], [5.518, 1.149, 6.283], [1.195, 9.436, 0.784], [0.136, 2.665, 4.026], [3.476, 6.539, 3.56], [3.001, 1.04, 4.496], [8.054, 6.866, 1.113]], "La": [[2.081, 2.069, 1.438], [0.743, 8.832, 4.822], [9.258, 3.745, 1.099], [3.653, 4.135, 9.387], [5.98, 2.013, 2.654], [7.809, 5.912, 4.409], [10.394, 4.164, 7.856], [1.319, 6.284, 0.98], [3.352, 4.047, 5.864], [4.828, 8.338, 9.956], [8.008, 1.453, 9.129], [9.02, 0.006, 2.124], [1.654, 0.829, 8.212], [4.228, 8.18, 6.21], [6.843, 5.525, 8.219]], "O": [[4.324, 5.948, 4.923], [0.567, 9.352, 2.437], [0.475, 8.215, 10.25], [5.674, 0.012, 9.701], [1.157, 0.495, 0.104], [1.228, 4.019, 0.481], [8.557, 4.042, 9.402], [1.93, 7.358, 6.463], [7.084, 1.937, 6.466], [2.774, 8.703, 0.988], [4.53, 1.847, 4.98], [5.927, 9.978, 6.106], [0.237, 9.231, 7.871], [8.307, 4.321, 6.315], [7.849, 7.076, 6.479], [1.889, 2.389, 4.194], [5.242, 8.926, 1.891], [7.869, 7.353, 9.924], [2.33, 10.438, 5.648], [7.8, 1.909, 1.122], [10.401, 1.944, 2.438], [4.39, 1.159, 7.633], [5.328, 5.779, 10.265], [10.122, 1.904, 8.329], [8.98, 9.453, 5.019], [8.938, 9.931, 10.319], [8.113, 9.495, 7.835], [6.451, 7.999, 4.524], [5.853, 2.609, 9.273], [7.941, 8.188, 2.222], [2.913, 8.929, 8.508], [6.952, 0.076, 3.259], [3.194, 8.264, 3.8], [1.828, 5.878, 3.437], [7.262, 3.367, 4.147], [0.989, 4.71, 5.694], [4.808, 3.784, 1.474], [6.873, 5.632, 1.839], [10.18, 6.76, 8.366], [3.461, 0.46, 2.865], [4.778, 4.655, 7.517], [2.335, 6.282, 9.295], [2.143, 3.276, 7.798], [9.461, 2.181, 5.202], [10.189, 4.328, 3.525], [5.528, 7.564, 7.917], [3.495, 1.69, 9.997], [9.567, 6.048, 1.329], [4.138, 6.225, 1.99], [10.067, 6.721, 4.529]], "Si": [[0.525, 5.459, 4.358], [4.879, 1.319, 9.202], [5.325, 5.322, 1.318], [8.03, 2.899, 5.531]], "Ta": [[1.465, 7.667, 8.259], [7.571, 8.896, 6.067], [9.243, 8.527, 9.104]]}}, "structure_relaxed_by_dft": {"cubic_cell_side_angstrom": 10.517, "positions_angstrom": {"Al": [[3.634, 9.247, 2.421], [6.56, 8.901, 3.016], [5.509, 1.141, 6.259], [1.198, 9.444, 0.816], [0.135, 2.664, 4.034], [3.474, 6.537, 3.585], [3.007, 1.018, 4.486], [8.067, 6.89, 1.116]], "La": [[2.062, 2.083, 1.449], [0.709, 8.846, 4.841], [9.237, 3.753, 1.109], [3.658, 4.155, 9.409], [5.958, 1.971, 2.562], [7.852, 5.896, 4.393], [10.424, 4.141, 7.867], [1.307, 6.306, 0.982], [3.374, 3.997, 5.888], [4.811, 8.363, 9.932], [8.001, 1.468, 9.11], [9.016, 0.026, 2.112], [1.684, 0.82, 8.227], [4.189, 8.188, 6.218], [6.852, 5.507, 8.218]], "O": [[4.28, 5.959, 4.976], [0.573, 9.372, 2.477], [0.466, 8.24, 10.265], [5.69, 0.044, 9.674], [1.132, 0.508, 0.143], [1.169, 4.036, 0.47], [8.549, 3.988, 9.395], [1.901, 7.343, 6.465], [7.07, 1.936, 6.437], [2.783, 8.723, 0.981], [4.527, 1.84, 4.957], [5.903, 9.967, 6.093], [0.253, 9.236, 7.866], [8.266, 4.305, 6.29], [7.873, 7.034, 6.465], [1.883, 2.358, 4.182], [5.248, 8.902, 1.898], [7.894, 7.354, 9.932], [2.346, 10.411, 5.636], [7.802, 1.868, 1.094], [10.389, 1.965, 2.434], [4.396, 1.207, 7.622], [5.339, 5.822, 10.261], [10.152, 1.905, 8.304], [8.914, 9.422, 5.066], [8.981, 9.943, 10.296], [8.096, 9.464, 7.85], [6.458, 7.977, 4.523], [5.849, 2.646, 9.281], [7.96, 8.207, 2.227], [2.911, 8.948, 8.477], [6.954, 0.074, 3.252], [3.178, 8.261, 3.808], [1.838, 5.851, 3.431], [7.269, 3.342, 4.093], [1.04, 4.685, 5.709], [4.829, 3.816, 1.458], [6.874, 5.657, 1.835], [10.174, 6.782, 8.403], [3.457, 0.452, 2.847], [4.784, 4.659, 7.537], [2.34, 6.303, 9.31], [2.157, 3.266, 7.82], [9.456, 2.179, 5.199], [10.185, 4.331, 3.562], [5.559, 7.604, 7.886], [3.501, 1.688, 10.001], [9.564, 6.052, 1.346], [4.151, 6.243, 2.012], [10.102, 6.706, 4.568]], "Si": [[0.558, 5.439, 4.379], [4.885, 1.351, 9.19], [5.327, 5.357, 1.31], [8.013, 2.884, 5.494]], "Ta": [[1.463, 7.667, 8.247], [7.517, 8.846, 6.091], [9.244, 8.537, 9.094]]}}, "run_times": ["a learned potential's quench at 7 K/ps in LAMMPS, 4 melts to a run, 4 runs (401 to 402 atoms): 2,894 to 4,217 s each on 4 vCPUs (AMD EPYC).", "a learned potential's quench of 6 small cells in LAMMPS (80 atoms): 215 s on 4 vCPUs (AMD EPYC).", "r²SCAN relaxation, 6 runs (80 to 82 atoms): 31 to 70 s each on 16 vCPUs (AMD EPYC, Intel Xeon).", "r²SCAN single point, 6 runs (80 to 82 atoms): 9 to 15 s each on 16 vCPUs (AMD EPYC, Intel Xeon).", "HSE06 single point, 6 runs (80 to 82 atoms): 17 to 50 s each on 16 vCPUs (AMD EPYC, Intel Xeon)."]}